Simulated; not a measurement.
{"series": "The ideal strength of zinc-blende InP in tension along [1 1 1], by pressure", "what_changes": "the hydrostatic pressure", "about": "These values are gathered from the members' own records, and the series may have further members that aren't given here. A pair of members is compared in the methods that have both. The methods disagree on it if two put it in opposite orders, each by more than any stated margin, and it's otherwise too close to tell if one is within that margin. Signs are counted likewise. A percentage is null where the mean size is within the margin. Agreement between methods doesn't show that they're right.", "quantities": [{"quantity": "the peak stress, in GPa", "methods_and_checks": [{"for": ["-2 GPa", "4 GPa", "8 GPa"], "about": "The ideal strength is the first peak of the true stress against the engineering strain, along a path that keeps the cell's periodicity and the symmetry that the load leaves. It is an upper bound for a crystal with no defects, and real ones usually fail far below it. Each functional followed its own path in VASP 6.6.1 (a patched build), but any value of HSE06's is an estimate from a single point. Values of this sort haven't been checked against measurements."}, {"for": ["0 GPa"], "about": "The ideal strength is the first peak of the true stress against the engineering strain, along a path that keeps the cell's periodicity and the symmetry that the load leaves. It is an upper bound for a crystal with no defects, and real ones usually fail far below it. Each functional followed its own path in VASP 6.6.1 (a patched build), but any value of HSE06's is an estimate from a single point. On the cases calculated so far, the main method missed its check against published measurements, most of them taken from abstracts or at second hand: the limit in tension should be at least the strength of the best whiskers, nanowires and sheets, and was 2.4 times that at the median of 31 axes. But it was over 10% below in 5, mostly fcc metals along [1 1 0], whose measurements are themselves doubtful. Over all, the order was right in 84% of the pairs whose measurements differ by over 30%."}], "members": [{"member": "-2 GPa", "r2SCAN": 10.1, "PBEsol": 10.1, "RPBE": 6.96, "HSE06": 10.1}, {"member": "0 GPa", "r2SCAN": 12.6, "PBEsol": 12.5, "RPBE": 9.29, "HSE06": 12.6}, {"member": "4 GPa", "r2SCAN": 17.6, "PBEsol": 17.6, "RPBE": 14.1, "HSE06": 17.6}, {"member": "8 GPa", "r2SCAN": 22.6, "PBEsol": 21.6, "RPBE": 19.0, "HSE06": 22.9}], "agreement": {"margin": 0.2, "all methods": {"on_each_member's_sign": {"agree": 4, "disagree": 0}, "on_each_pair's_order": {"agree": 6, "disagree": 0}}, "PBEsol against r2SCAN": {"on_each_member's_sign": {"agree": 4, "disagree": 0}, "on_each_pair's_order": {"agree": 6, "disagree": 0}, "mean_difference": -0.275, "mean_absolute_difference_as_percent_of_the_mean_size": 1.7, "mean_absolute_difference_in_changes_between_members_as_percent_of_their_mean_size": 7.3}, "RPBE against r2SCAN": {"on_each_member's_sign": {"agree": 4, "disagree": 0}, "on_each_pair's_order": {"agree": 6, "disagree": 0}, "mean_difference": -3.39, "mean_absolute_difference_as_percent_of_the_mean_size": 21.5, "mean_absolute_difference_in_changes_between_members_as_percent_of_their_mean_size": 3.7}, "HSE06 against r2SCAN": {"on_each_member's_sign": {"agree": 4, "disagree": 0}, "on_each_pair's_order": {"agree": 6, "disagree": 0}, "mean_difference": 0.075, "mean_absolute_difference_as_percent_of_the_mean_size": 0.5, "mean_absolute_difference_in_changes_between_members_as_percent_of_their_mean_size": 2.1}}}, {"quantity": "the strain at the peak, in per cent", "methods_and_checks": [{"for": ["-2 GPa", "4 GPa", "8 GPa"], "about": "The ideal strength is the first peak of the true stress against the engineering strain, along a path that keeps the cell's periodicity and the symmetry that the load leaves. It is an upper bound for a crystal with no defects, and real ones usually fail far below it. Each functional followed its own path in VASP 6.6.1 (a patched build), but any value of HSE06's is an estimate from a single point. Values of this sort haven't been checked against measurements."}, {"for": ["0 GPa"], "about": "The ideal strength is the first peak of the true stress against the engineering strain, along a path that keeps the cell's periodicity and the symmetry that the load leaves. It is an upper bound for a crystal with no defects, and real ones usually fail far below it. Each functional followed its own path in VASP 6.6.1 (a patched build), but any value of HSE06's is an estimate from a single point. On the cases calculated so far, the main method missed its check against published measurements, most of them taken from abstracts or at second hand: the limit in tension should be at least the strength of the best whiskers, nanowires and sheets, and was 2.4 times that at the median of 31 axes. But it was over 10% below in 5, mostly fcc metals along [1 1 0], whose measurements are themselves doubtful. Over all, the order was right in 84% of the pairs whose measurements differ by over 30%."}], "members": [{"member": "-2 GPa", "r2SCAN": 15.0, "PBEsol": 15.0, "RPBE": 12.5}, {"member": "0 GPa", "r2SCAN": 16.4, "PBEsol": 17.5, "RPBE": 15.0}, {"member": "4 GPa", "r2SCAN": 20.0, "PBEsol": 21.5, "RPBE": 18.8}, {"member": "8 GPa", "r2SCAN": 23.8, "PBEsol": 25.0, "RPBE": 22.5}], "agreement": {"margin": 2.0, "all methods": {"on_each_member's_sign": {"agree": 4, "disagree": 0}, "on_each_pair's_order": {"agree": 5, "disagree": 0, "too_close_to_tell": 1}}, "PBEsol against r2SCAN": {"on_each_member's_sign": {"agree": 4, "disagree": 0}, "on_each_pair's_order": {"agree": 5, "disagree": 0, "too_close_to_tell": 1}, "mean_difference": 0.95, "mean_absolute_difference_as_percent_of_the_mean_size": 5.1, "mean_absolute_difference_in_changes_between_members_as_percent_of_their_mean_size": 15.3}, "RPBE against r2SCAN": {"on_each_member's_sign": {"agree": 4, "disagree": 0}, "on_each_pair's_order": {"agree": 5, "disagree": 0, "too_close_to_tell": 1}, "mean_difference": -1.6, "mean_absolute_difference_as_percent_of_the_mean_size": 8.5, "mean_absolute_difference_in_changes_between_members_as_percent_of_their_mean_size": 13.3}}}]}